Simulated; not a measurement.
{"series": "Competing phases: perovskite BaTiO₃ with 1 M for Ba and 1 Hf for Ti in 8 formula units, with its cations in a quasi-random order, stress-free", "what_changes": "M", "about": "These values are gathered from the members' own records, and the series may have further members that aren't given here. A pair of members is compared in the methods that have both. The methods disagree on it if two put it in opposite orders, each by more than any stated margin, and it's otherwise too close to tell if one is within that margin. Signs are counted likewise. A percentage is null where the mean size is within the margin. Agreement between methods doesn't show that they're right.", "quantities": [{"quantity": "its energy over the compounds into which it could split, in meV per formula unit", "methods_and_checks": ["DFT in VASP at 0 K, in small ordered cells, from structures that the learned potential PET-MAD proposed. Each functional has its own relaxations, but for HSE06, which is on the r²SCAN+rVV10 structures. For such cells it has no check against measurements. A doped cell is one arrangement in one shape of cell, either of which can decide the sign of a change."], "members": [{"member": "Ca", "r²SCAN+rVV10": 53.8, "PBEsol": 55.8, "LDA": 69.8, "HSE06": 40.4}, {"member": "Sr", "r²SCAN+rVV10": -6.5, "PBEsol": 2.1, "LDA": 7.0, "HSE06": -9.9}], "agreement": {"margin": 1.5, "all methods": {"on_each_member's_sign": {"agree": 1, "disagree": 1}, "on_each_pair's_order": {"agree": 1, "disagree": 0}}, "PBEsol against r²SCAN+rVV10": {"on_each_member's_sign": {"agree": 1, "disagree": 1}, "on_each_pair's_order": {"agree": 1, "disagree": 0}, "mean_difference": 5.3, "mean_absolute_difference_as_percent_of_the_mean_size": 17.6, "mean_absolute_difference_in_changes_between_members_as_percent_of_their_mean_size": 10.9}, "LDA against r²SCAN+rVV10": {"on_each_member's_sign": {"agree": 1, "disagree": 1}, "on_each_pair's_order": {"agree": 1, "disagree": 0}, "mean_difference": 14.8, "mean_absolute_difference_as_percent_of_the_mean_size": 48.9, "mean_absolute_difference_in_changes_between_members_as_percent_of_their_mean_size": 4.1}, "HSE06 against r²SCAN+rVV10": {"on_each_member's_sign": {"agree": 2, "disagree": 0}, "on_each_pair's_order": {"agree": 1, "disagree": 0}, "mean_difference": -8.4, "mean_absolute_difference_as_percent_of_the_mean_size": 27.9, "mean_absolute_difference_in_changes_between_members_as_percent_of_their_mean_size": 16.6}}}]}